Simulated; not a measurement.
{"formula": "V3WSe8", "space_group": "Cm", "property": "orbital make-up of the electronic states", "method": {"name": "r²SCAN+rVV10, with Löwdin's projections of the states", "program": "our DFT code", "known_error": "In our tests on 61 crystals, our DFT code and VASP agreed within 0.05 eV on a centre and 1 point on a share nine times in ten, but another choice of orbitals often changes a share by 10 to 60% of itself, and typically moves a centre by 0.1 eV, or by 0.3 for an early metal's d and 0.7 for a metal's p."}, "notes": ["Our DFT code projects the states on free atoms' orbitals, made orthogonal by Löwdin's method, and our own script averages over energy, so counts and shares are approximate.", "A shell's centre is the mean energy of the middle 80% of its filled states, over all its element's atoms, and its marks are the means around their 10% and 90% points. Its count includes its share of the bonds, so a formally empty shell has one too.", "Energies are from the valence-band top, and states are counted down to −17 eV. A shell may have gaps between its marks, so its centre is a mean and needn't be a level. Weight in a distant band can pull a mark far out, and the centre too.", "The shares of the highest filled and the lowest empty state are means over any states that are degenerate with them. Those within 0.3 eV can differ, since a flatter band nearby can outweigh that state.", "The rest of the states lies in shells that aren't named, such as most elements' outer s, or in no orbital, as between the atoms. Most metals' empty p shells aren't projected on, so their neighbours' counts and shares take in part of that weight.", "These states are calculated without spin–orbit coupling, which would split Se 4p and W 5d.", "The remaining notes are on the crystal's structure and ground state.", "r²SCAN+rVV10 can choose the wrong magnetic order, or give one to a crystal that really has none."], "caution": "The crystal's structure or ground state is in some doubt; see the notes after the results.", "structure": {"cell": {"a": 12.991, "b": 3.32, "c": 11.542, "beta": 98.62}, "sites": [["V", "2a", 0, 0, 0], ["V", "2a", 0.0006, 0, 0.5057], ["V", "2a", 0.5, 0, 0.2512], ["W", "2a", 0.5004, 0, 0.7443], ["Se", "2a", 0.1225, 0, 0.3556], ["Se", "2a", 0.1263, 0, 0.8549], ["Se", "2a", 0.3736, 0, 0.5577], ["Se", "2a", 0.3769, 0, 0.0639], ["Se", "2a", 0.6234, 0, 0.1054], ["Se", "2a", 0.6279, 0, 0.601], ["Se", "2a", 0.8743, 0, 0.8119], ["Se", "2a", 0.878, 0, 0.3147]], "relaxed_in": "r²SCAN+rVV10", "starting_structure": "a guess, made by putting other elements into another crystal's structure, and relaxing or resizing it with learned potentials"}, "values": {"filled_shells": {"V 3d": {"electrons_per_atom": 3.8, "centre_eV": -2.02, "lower_mark_eV": -5.5, "upper_mark_eV": -0.5}, "W 5d": {"electrons_per_atom": 4.9, "centre_eV": -3.03, "lower_mark_eV": null, "upper_mark_eV": -0.5}, "Se 4p": {"electrons_per_atom": 4.3, "centre_eV": -3.07, "lower_mark_eV": -5.3, "upper_mark_eV": -1.1}}, "shares_within_0.3_eV_of_the_valence_band_top_percent": {"V 3d": 45, "Se 4p": 34, "W 5d": 16, "the rest": 4}, "shares_within_0.3_eV_of_the_conduction_band_bottom_percent": {"V 3d": 40, "W 5d": 38, "Se 4p": 17, "the rest": 5}, "shares_of_the_highest_filled_state_percent": {"V 3d": 59, "Se 4p": 28, "W 5d": 8, "the rest": 5}, "shares_of_the_lowest_empty_state_percent": {"W 5d": 45, "V 3d": 28, "Se 4p": 21, "the rest": 5}}, "ground_state": {"method": "r²SCAN+rVV10", "program": "our DFT code", "energy_above_hull_meV_per_atom": 21, "magnetic_order": "antiferromagnetic"}, "notes_on_the_results": {"notes": ["Part of W 5d lies far down, among the s bands, which pull its lower mark down to −7.9 eV, so that isn't given as a value.", "The remaining notes are on the crystal's structure and ground state.", "Calculated moments can open a gap as narrow as this crystal's in one that is really a metal, as r²SCAN's do in TaSe₂, though a real gap may also be wider."]}, "run_times": {"this_property": ["Our DFT code, r²SCAN+rVV10 single point with density of states (24 atoms, 363 k-points, 1,445-point k-mesh for the density of states, spin-polarised): 17 min on 16 vCPUs (AMD EPYC)."]}}